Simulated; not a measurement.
{"formula": "FrNa4Hg3F12", "space_group": "Im-3", "property": "band gap", "method": {"name": "HSE06, without phonons or spin–orbit coupling", "program": "dft", "known_error": "In our tests HSE06 and r²SCAN disagreed on which magnets are half-metals, as on Co₂MnSi and Co₂FeSi, and we have no test of one spin's gap against measurement."}, "notes": ["HSE06 exaggerates a metal's splitting of the spins, and can make a half-metal of one that really has no such gap, or no moments.", "The calculation keeps the crystal's symmetry, so it could miss a gap that needs orbitals or charges to order, or atoms to pair.", "The remaining notes are on the crystal's structure and ground state.", "Nearly all the compounds of Fr from which the hull is built are copies of like elements' compounds, so a missing competing phase is likelier than usual.", "Without a U, r²SCAN can turn an insulating oxide or halide with moments into a metal.", "r²SCAN can give a metal moments that are too large, or that the real one lacks, and can choose the wrong order."], "caution": "The crystal's structure or ground state is in some doubt; see the notes after the results.", "values": {"band_gap_eV": 0.0, "gap_of_one_spin_eV": 4.42, "sizes_of_the_largest_moments_within_atomic_spheres_μB": {"Hg": 0.11}}, "structure": {"cell": {"a": 8.457}, "sites": [["Fr", "2a", 0, 0, 0], ["Na", "8c", 0.25, 0.25, 0.25], ["Hg", "6b", 0, 0.5, 0.5], ["F", "24g", 0, 0.1846, 0.3233]], "relaxed_in": "r²SCAN", "starting_structure": "a guess, made by putting other elements into another crystal's structure, with its cell estimated from like compounds, by learned potentials and a fit to DFT's volumes"}, "ground_state": {"method": "r²SCAN", "program": "dft", "energy_above_hull_meV_per_atom": 23, "band_gap_eV": 0.0, "band_gap_with_spin_orbit_eV": 0.0, "magnetic_order": "ferromagnetic", "kind_of_order_is_decided_in_this_method": false}, "notes_on_the_results": {"notes": ["The bands touch, cross or nearly do, so any gap is under 0.05 eV.", "The band edges aren't followed once the gap has closed, so how far the bands overlap or have crossed is unknown.", "It is a half-metal in HSE06: the majority spin has a gap of 4.42 eV, with the Fermi level about 0.8 eV above the gap's lower edge.", "In r²SCAN it is a half-metal too.", "The remaining notes are on the crystal's structure and ground state.", "The magnetic order is undecided, since a rougher run with opposed spins, which are slight within the atomic spheres, ended near or below parallel spins and wasn't followed up.", "The ground state's Fermi level lies less than 0.1 eV above a gap of about 0.3 eV, with 2 electrons between them for every 20 atoms, and less than 0.1 eV below a gap of about 2.7 eV, with 1 hole between them for every 20 atoms. A functional without exact exchange, or a high symmetry, can spread out a carrier that the real crystal traps."]}, "run_times": {"this_property": ["HSE06 single point with band energies (20 atoms, 3×3×3 k-mesh, bands at 7 k-points, spin-polarised): 54 s on 32 vCPUs (AMD EPYC)."]}}